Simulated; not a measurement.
{"title": "Diffusion of Nb through ordered TiAlN₂, as an interstitial", "series": ["Guests in ordered TiAlN₂, between the sites", "Nb in conducting nitrides, between the sites"], "method": "Plane-wave PAW DFT in our DFT code, in a neutral periodic cell of the ideal crystal, of fixed size, at 0 K, with no zero-point energy or spin–orbit coupling. The learned potential PET-OMat-S 1.0 proposed starting structures, and gives none of the values. r²SCAN relaxed them with quicker settings: a 2×2×2 k-mesh, a smearing of 0.2 eV, coarser grids, larger cores for a host's late metals, and plane waves that fade out around 390 eV. r²SCAN's energies are single points at those structures, on a 6×6×6 mesh (interpolated from a coarser one) with that cutoff at 510 eV and a search for lower electronic and magnetic states, and are extrapolated from a smearing of 0.1 eV to none. PBEsol, RPBE and optB86b-vdW gave single points on the coarse mesh, with spin only where r²SCAN has moments and with those structures stretched to each one's own lattice, and take r²SCAN's correction for the mesh.", "search": "The potential found 55 forms and tried 186 paths between them. r²SCAN then made 44 relaxations, screened the saddles that could matter by single points, and made 23 climbing-image elastic bands, from bent starts. No saddle's vibrations were calculated. The search lets the guest push out a host atom that stays near, but adds no other defect to the ideal crystal. This is diffusion through the perfect lattice, while in a real film grain boundaries are often much faster.", "definitions": "The migration barrier is the highest saddle of the lowest path found on which the guest can travel without end, over the defect's lowest form. The highest saddle over the guest's own element is the solution energy plus the barrier. The guest comes from body-centred cubic Nb. A relaxation volume is by how much the defect would swell the crystal at a fixed shape (which the bulk modulus also assumes), and directions are on the conventional cell's three axes.", "known_errors": "Interstitials' barriers in compounds haven't been checked against measurements. In tests, a final mesh 1.6 times as dense moved 9 barriers by 0.01 eV on average (0.4% of their size, and 0.03 eV at most), and 21 vacancies' formation energies by 0.03 eV on average (1.4% of their size, and 0.13 eV at most). Cells of twice the size moved 14 barriers by 0.09 eV on average (3.0% of their size, and 0.39 eV at most), and 12 vacancies' formation energies by 0.07 eV on average (2.3% of their size, and 0.29 eV at most). VASP in our DFT code's place moved 7 barriers by 0.01 eV on average (0.3% of their size, and 0.02 eV at most), and 4 vacancies' formation energies by 0.01 eV on average (0.3% of their size, and 0.02 eV at most). The search can miss a lower path or form. Of 53 routes that a test searched again, twice as hard and with other potentials, 4 ended with a saddle or a resting form over 0.1 eV lower, and 2 with one that much higher, by up to 23% of the barrier. ", "doubts": ["Some of these results are doubtful; see the notes after them."], "host": {"name": "ordered TiAlN₂", "structure": "rock salt with its two metals in the γ-LiFeO₂ order, as a model of the random alloy", "space_group": "I4_1/amd (141)", "r²SCAN lattice constants, Å": [4.155, 4.155, 8.316], "r²SCAN bulk modulus, GPa": 278, "supercell": "128 sites, at least 11.75 Å from their images", "formation energy, eV per atom": {"r²SCAN": -1.56, "PBEsol": -1.51, "RPBE": -1.14, "optB86b-vdW": -1.54}, "r²SCAN mean Bader charges, e": {"Ti": 1.85, "Al": 2.54, "N": -2.19}}, "values": {"migration barrier, eV": {"r²SCAN": 3.25, "PBEsol": 3.23, "RPBE": 2.98, "optB86b-vdW": 3.19}, "solution energy, eV": {"r²SCAN": 8.98, "PBEsol": 8.35, "RPBE": 8.08, "optB86b-vdW": 8.3}, "highest saddle over the guest's own element, eV": {"r²SCAN": 12.23, "PBEsol": 11.59, "RPBE": 11.06, "optB86b-vdW": 11.49}, "directions": "That barrier is for travel in all three dimensions.", "agreement": "r²SCAN, PBEsol, RPBE and optB86b-vdW put the migration barrier from 2.98 to 3.25 eV, a spread of 8% of r²SCAN's value."}, "rates": {"about": "Each is log₁₀ of a rate in s⁻¹, as ν exp(−E/kT) with that functional's energy. ν is 6.8 THz, the frequency in a sine-shaped well of the limiting hop's r²SCAN height, length and mass. That leaves out the entropy and the number of equivalent hops, which can add two or more decades, and an error of 0.1 eV is 0.75 decades at 400 °C.", "one interstitial's passages over the highest saddle": {"100 °C": {"r²SCAN": -31.0, "PBEsol": -30.8, "RPBE": -27.4, "optB86b-vdW": -30.3}, "400 °C": {"r²SCAN": -11.5, "PBEsol": -11.4, "RPBE": -9.5, "optB86b-vdW": -11.1}, "800 °C": {"r²SCAN": -2.4, "PBEsol": -2.4, "RPBE": -1.2, "optB86b-vdW": -2.2}}}, "the lowest form, in r²SCAN": {"form": "The guest is on a site of Al, 0.02 Å from its centre. An atom of Al (3.5 Å from the guest) lies off the sites, 1.78 Å from an atom of N.", "guest's nearest atoms' distances, Å": {"N": [2.12, 2.17, 2.2, 2.2, 2.22, 2.22]}, "guest's Bader charge, e": 1.66, "guest's Bader volume, Å³": 11.1, "guest's moment, μB": 0.0, "relaxation volume, Å³": 25.4, "atoms around the guest (x y z from it, Å)": "N -0.02 0.00 -2.12; N 0.08 -0.08 2.17; N 2.19 -0.01 0.11; N 0.00 2.20 -0.15; N -0.02 -2.21 -0.23; N -2.22 0.01 0.11; Ti 0.24 -2.24 1.77; Ti 0.01 2.04 2.01; Ti 2.03 2.04 0.00; Ti -2.06 -0.01 -2.03; Ti 2.04 0.00 -2.06; Ti -2.06 -2.05 -0.02; Ti 2.04 -2.08 -0.01; Ti -2.04 2.08 -0.05; Al 0.00 2.10 -2.12; Al 2.15 -0.01 2.10; Al 0.00 -2.13 -2.14; Al -2.43 0.32 1.94"}, "the highest saddle, in r²SCAN": {"on a hop in which": "an atom of Al moves 1.45 Å and the guest moves 1.39 Å", "guest's nearest atoms' distances, Å": {"N": [1.96, 1.96, 2.4, 2.4, 2.4, 2.4], "Al": [2.25, 2.25]}, "guest's Bader charge, e": 0.9, "guest's Bader volume, Å³": 11.9, "guest's moment, μB": 0.0, "relaxation volume, Å³": 29.2, "atoms around the guest (x y z from it, Å)": "N 1.54 0.00 -1.22; N -1.54 0.00 1.22; Al 1.66 0.00 1.53; Al -1.66 0.00 -1.53; N 1.04 -1.87 1.10; N 1.04 1.87 1.11; N -1.04 1.87 -1.11; N -1.04 -1.87 -1.11; Ti -1.15 -2.06 1.12; Ti 1.15 -2.06 -1.12; Ti -1.15 2.06 1.12; Ti 1.15 2.06 -1.12; Ti -1.09 0.00 3.16; Ti 1.09 0.00 -3.16; N 1.06 0.00 3.22; N -1.06 0.00 -3.22; N 3.35 0.00 0.94; N -3.35 0.00 -0.94"}, "path": {"about": "Energies here are r²SCAN's with the quicker settings, over form A, which is the lowest with the final ones. These hops can be repeated without end, and each round advances the guest by 2.08 Å along [0 1 0] on average.", "forms": {"A": {"energy, eV": 0.0, "form": "The guest is on a site of Al, 0.02 Å from its centre. An atom of Al (3.5 Å from the guest) lies off the sites, 1.78 Å from an atom of N."}, "B": {"energy, eV": 0.42, "form": "The guest is on a site of Al, 0.19 Å from its centre. Empty or shared site: Al (2.8 Å from the guest). An atom of Al (2.9 Å from the guest) lies off the sites, 1.79 Å from an atom of N. An atom of Al (2.9 Å from the guest) lies off the sites, 1.81 Å from an atom of N."}, "C": {"energy, eV": 1.21, "form": "The guest is on a site of Al, 0.04 Å from its centre. Empty or shared site: Al (3.0 Å from the guest). An atom of Al (3.2 Å from the guest) lies off the sites, 1.72 Å from an atom of N. An atom of Al (3.2 Å from the guest) lies off the sites, 1.75 Å from an atom of N."}, "D": {"energy, eV": 0.24, "form": "The guest is on a site of Al, 0.04 Å from its centre. An atom of Al (4.6 Å from the guest) lies off the sites, 1.78 Å from an atom of N."}, "E": {"energy, eV": 1.0, "form": "The guest is on a site of Al, 0.36 Å from its centre. An atom of Al (2.3 Å from the guest) lies off the sites, 1.78 Å from an atom of N."}, "F": {"energy, eV": 3.17, "form": "The guest lies off the sites, 1.3 Å from the nearest. Empty or shared site: Al (1.3 Å from the guest). An atom of Al (2.2 Å from the guest) lies off the sites, 1.76 Å from an atom of N."}}, "hops": [{"from": "B", "to": "A", "in which": "an atom of Al moves 0.76 Å and an atom of Al moves 0.61 Å", "top, eV": 0.47}, {"from": "A", "to": "C", "in which": "an atom of Al moves 1.14 Å", "top, eV": 1.37}, {"from": "C", "to": "A", "in which": "an atom of Al moves 1.14 Å", "top, eV": 1.37}, {"from": "A", "to": "D", "in which": "an atom of Al moves 1.64 Å and an atom of Al moves 1.59 Å", "top, eV": 1.12}, {"from": "D", "to": "E", "in which": "an atom of Al moves 1.35 Å and an atom of Al moves 1.35 Å", "top, eV": 1.33}, {"from": "E", "to": "F", "in which": "an atom of Al moves 1.3 Å and the guest moves 1.05 Å", "top, eV": 3.26}, {"from": "F", "to": "E", "in which": "an atom of Al moves 1.45 Å and the guest moves 1.39 Å", "top, eV": 3.26}, {"from": "E", "to": "D", "in which": "an atom of Al moves 1.35 Å and an atom of Al moves 1.35 Å", "top, eV": 1.33}, {"from": "D", "to": "A", "in which": "an atom of Al moves 1.64 Å and an atom of Al moves 1.59 Å", "top, eV": 1.12}, {"from": "A", "to": "B", "in which": "an atom of Al moves 0.76 Å and an atom of Al moves 0.61 Å", "top, eV": 0.47}]}, "notes_on_the_results": {"doubts": ["The search stopped with hops still untried that might give a lower path."]}, "run_times": ["r²SCAN relaxation of the perfect supercell, in our DFT code (128 atoms): 61 s on 16 vCPUs (AMD EPYC).", "r²SCAN single points at the full cutoff, on the fine mesh with a search for lower electronic states, and on the coarse mesh, in our DFT code (128 atoms): 960 s on 16 vCPUs (AMD EPYC).", "single points in PBEsol, RPBE, optB86b-vdW, in our DFT code (128 atoms): 77 s on 8 vCPUs (AMD EPYC).", "relaxations of a reference crystal or molecule in each functional, in our DFT code, 10 runs (1 to 8 atoms): 6 to 107 s each on 8 vCPUs (AMD EPYC, Intel Xeon).", "a search for forms and paths with the learned potential PET-OMat-S 1.0, which only proposes structures, 2 runs (129 atoms): 3,644 to 4,326 s each on 8 vCPUs (AMD EPYC, Intel Xeon).", "a stretch of the search for the lowest path, which is many r²SCAN relaxations and elastic bands, in our DFT code (129 atoms): 1,576 s on one H100.", "r²SCAN single points at the full cutoff, on the fine mesh with a search for lower electronic states, and on the coarse mesh, in our DFT code, 3 runs (129 atoms): 67 to 96 s each on one H100.", "single points in PBEsol, RPBE, optB86b-vdW, in our DFT code (129 atoms): 46 s on one H100."]}